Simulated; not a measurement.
{"series": "Pairs of La on a site of Zr with a defect on a site of O in zircon-type ZrSiO4, at the charge -1", "what_changes": "the partner", "about": "These values are gathered from the members' own records, and the series may have further members that aren't given here. A pair of members is compared in the methods that have both. The methods disagree on it if two put it in opposite orders, each by more than any stated margin, and it's otherwise too close to tell if one is within that margin. Signs are counted likewise. A percentage is null where the mean size is within the margin. Agreement between methods doesn't show that they're right.", "quantities": [{"quantity": "the relaxation volume with the Fermi level tied to the valence band's edge, in Å³", "methods_and_checks": ["Plane-wave PAW DFT, from supercells' stresses, with each method on its own lattice. Against measurements, and as a share of their mean size, HSE06 missed the volumes of 12 dopants in Si, Ge, GaAs and diamond by 20% on average, the pressure shifts of 16 levels in Si, Ge, GaAs and InP by 19%, and the traceless dipoles of 6 defects in Si and diamond by 26%, with every clear sign right. Most of those levels' shifts are largely the band's own. No other host was checked, and so no oxide or nitride."], "members": [{"member": "N on a site of O", "note": "In the search this pair lay above its separated parts at every Fermi level, so it isn't bound, and would last only while they can't move.", "HSE06": 20.0, "DD-r²SCAN": 19.7, "r²SCAN": 19.6}, {"member": "a vacancy of O", "HSE06": 12.2, "DD-r²SCAN": 12.1, "r²SCAN": 12.1}], "agreement": {"margin": 0.7, "all methods": {"on_each_member's_sign": {"agree": 2, "disagree": 0}, "on_each_pair's_order": {"agree": 1, "disagree": 0}}, "DD-r²SCAN against HSE06": {"on_each_member's_sign": {"agree": 2, "disagree": 0}, "on_each_pair's_order": {"agree": 1, "disagree": 0}, "mean_difference": -0.2, "mean_absolute_difference_as_percent_of_the_mean_size": 1.2, "mean_absolute_difference_in_changes_between_members_as_percent_of_their_mean_size": 2.6}, "r²SCAN against HSE06": {"on_each_member's_sign": {"agree": 2, "disagree": 0}, "on_each_pair's_order": {"agree": 1, "disagree": 0}, "mean_difference": -0.25, "mean_absolute_difference_as_percent_of_the_mean_size": 1.6, "mean_absolute_difference_in_changes_between_members_as_percent_of_their_mean_size": 3.8}}}]}